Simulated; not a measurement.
{"series": "Local modes of C_O in rock-salt MgO, by charge", "what_changes": "the charge", "about": "These values are gathered from the members' own records, and the series may have further members that aren't given here. A pair of members is compared in the methods that have both. The methods disagree on it if two put it in opposite orders, each by more than any stated margin, and it's otherwise too close to tell if one is within that margin. Signs are counted likewise. A percentage is null where the mean size is within the margin. Agreement between methods doesn't show that they're right.", "quantities": [{"quantity": "the harmonic wavenumber of the highest local vibrational mode of the defect's light atoms and their neighbours, in cm⁻¹", "methods_and_checks": ["Plane-wave PAW DFT in VASP, by finite displacements, in cells of 64 to 224 sites. Each method relaxes the defect itself, on one fixed lattice. A mode counts as local only outside the host's phonon bands, so a defect with none may still vibrate faster than one whose mode lies in a gap between them. Another method's value is for the mode that is highest in r²SCAN, though it may not be that method's own highest. It's r²SCAN's value times their ratio, which may be from a smaller cell or fewer k-points. A small v is a vacancy. For modes of heavier atoms, r²SCAN passed a check against 45 measured lines in semiconductors, with none in an oxide. It found no mode for one. Its harmonic values of the rest were 2.0% off on average and 9% at worst, and its changes between defects in one host were 8% off, with the right sign in 269 of the 270 that were over 3%. HSE06 was about 2% off, and PBEsol and RPBE 3 to 4% too low."], "members": [{"member": "-2", "note": "In r²SCAN it lies 12% above the host's phonon bands. The light atom with the largest share is C (78%), which is nearest to Mg at 2.06 Å and Mg at 2.06 Å.", "r²SCAN": 787.0, "HSE06": 785.0, "PBEsol": 767.0, "RPBE": 781.0}, {"member": "+4", "note": "In r²SCAN it lies 37% above the host's phonon bands. The light atom with the largest share is C (73%), which is nearest to O at 1.47 Å and O at 1.47 Å.", "r²SCAN": 962.0, "HSE06": 996.0, "PBEsol": 940.0, "RPBE": 929.0}], "agreement": {"margin": 10.0, "all methods": {"on_each_member's_sign": {"agree": 2, "disagree": 0}, "on_each_pair's_order": {"agree": 1, "disagree": 0}}, "HSE06 against r²SCAN": {"on_each_member's_sign": {"agree": 2, "disagree": 0}, "on_each_pair's_order": {"agree": 1, "disagree": 0}, "mean_difference": 16.0, "mean_absolute_difference_as_percent_of_the_mean_size": 2.1, "mean_absolute_difference_in_changes_between_members_as_percent_of_their_mean_size": 20.6}, "PBEsol against r²SCAN": {"on_each_member's_sign": {"agree": 2, "disagree": 0}, "on_each_pair's_order": {"agree": 1, "disagree": 0}, "mean_difference": -21.0, "mean_absolute_difference_as_percent_of_the_mean_size": 2.4, "mean_absolute_difference_in_changes_between_members_as_percent_of_their_mean_size": 1.1}, "RPBE against r²SCAN": {"on_each_member's_sign": {"agree": 2, "disagree": 0}, "on_each_pair's_order": {"agree": 1, "disagree": 0}, "mean_difference": -19.5, "mean_absolute_difference_as_percent_of_the_mean_size": 2.2, "mean_absolute_difference_in_changes_between_members_as_percent_of_their_mean_size": 15.4}}}]}